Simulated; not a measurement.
{"material": "Pnnm PtGe₂(010) on R-3m CuCrO₂(1-102)", "family": "metals on semiconductors and insulators", "design": {"substrate": "CuCrO2", "film": "PtGe2", "fit": 1}, "method": "One abrupt interface between two stoichiometric slabs in vacuum, at 0 K, with the film strained to the substrate. Indices are on the axes of each space group's standard setting. Each crystal was relaxed beforehand in r²SCAN+rVV10 in VASP. The learned potential PET-MAD ranked its faces and endings, and with D3 chose the arrangement, and but for magnetic metals and some other magnets set the film's thinning and inner displacements and each slab's far face, which DFT holds as they are. r²SCAN+rVV10 in our DFT code (PAW, 480 eV, dipole correction) relaxed up to 6 Å on each side of the interface, and the same atoms of each slab alone, for up to three pairs of endings. The values are those of the pair with the highest work of separation less the cost of its two cuts, which is the potential's less what the bare slabs gain in DFT. Band edges are those of the unstrained bulk crystals in HSE06, plus any spin–orbit shift from r²SCAN in VASP, lined up by the atoms' potentials in each slab's middle, and followed to the interface along any field there.", "check_against_measurements": {"summary": "The barriers were compared with published measurements on 249 pairs, whatever face was measured and with a pair's two barriers related by its measured gap, and were 0.45 eV off for electrons and 0.53 for holes (root mean square), with the largest misses on wide gaps. Their differences between two substrates under one metal beat predicting none, though for electrons only narrowly without the gaps of over 5 eV, but those between two metals on one substrate didn't: they were 0.44 eV off against 0.38, though 70% of those measured at 0.2 eV or more had the right sign. The works were compared with those of 62 pairs, mostly from liquid drops on ceramics or glass and then raised by 28% (the median by which the solid metals' calculated surface energies exceed their liquids' measured surface tensions), and were 0.76 J/m² too high on average, most of all on nitrides, SiC and diamond, and their differences were worse than predicting none (1.04 against 0.54 J/m²). The dipole is unchecked. Where two metals' barriers were calculated to differ by 0.65 eV or more, the measured difference was typically a third of that, so a ranking of metals is the calculation's, and may not hold in real contacts. The 25 electron barriers that were calculated at 0.6 eV or less, with 1.5 eV or more for holes, were 0.5 eV too low on average. About a fifth of the library was added after this comparison: most of its magnets, ordered alloys and semimetals, every crystal of over 24 atoms, and those with Pr, Nd or a noble gas. Eleven electron barriers with those metals, seven of them Cr's, were then 0.77 eV off, or 0.43 without Cr on BN, which was 2.2 eV too low. Three more were stopped unfinished.", "properties": {"electron barrier": {"bar": "missed, with an error in a change of substrate of 0.63 eV, against a bar of 0.40 and 1.31 for predicting no change", "least_change_taken_as_resolved": "0.65 eV"}, "hole barrier": {"bar": "missed, with an error in a change of substrate of 0.80 eV, against a bar of 0.40 and 1.71 for predicting no change", "least_change_taken_as_resolved": "0.8 eV"}}, "failed": {"a barrier's change between two metals on one substrate": "an error of 0.44 eV, against a bar of 0.40 and 0.38 for predicting no change", "work of separation": "an error in a change of 1.04 J/m², against a bar of 0.45 and 0.54 for predicting no change"}}, "known_limit": "Against measurements of liquid metals on crystals with a gap, this method's works of separation did worse than predicting no change. They are those of ideal, clean faces, and can be many times the measured ones, above all on diamond, SiC and nitrides.", "warnings": ["HSE06 can miss a magnet's gap by over 1 eV. It makes those of iron(III)'s and chromium(III)'s oxides too wide, and those of manganese(II)'s compounds too narrow.", "Nothing tests how far the two crystals would react in time, or whether this interface could be grown. Other faces, endings or oxygen contents can give very different values."], "substrate": {"formula": "CuCrO2", "space_group": "R-3m", "lattice_lengths_A": [2.933, 2.933, 17.195], "face": "(1-102)", "cells_in_the_ending": 1, "outer_planes_before_relaxing": "O, CuCr at 0.5 Å, O at 1.0 Å, O at 2.4 Å", "on_the_relaxed_bare_face": "each element's outermost atom lies at a depth of 0.0 Å for O, 0.5 Å for Cr and 0.5 Å for Cu", "space_group_note": "The group is that without the spins. The cell was relaxed in a magnetic order of lower symmetry.", "hse06_gap_eV": 3.26, "r2scan_rvv10_gap_without_spin_orbit_coupling_eV": 1.89, "spin_orbit_coupling_included": false, "bare_ionisation_energy_eV": 5.76, "bare_electron_affinity_eV": 2.5}, "film": {"formula": "PtGe2", "space_group": "Pnnm", "lattice_lengths_A": [5.759, 6.216, 2.939], "face": "(010)", "cells_in_the_ending": 1, "outer_planes_before_relaxing": "Ge, Pt at 0.8 Å, Ge at 1.6 Å", "on_the_relaxed_bare_face": "each element's outermost atom lies at a depth of 0.0 Å for Ge and 0.7 Å for Pt", "note": "The lattice lengths are the unstrained crystal's, and the bare levels the strained film's.", "bare_work_function_eV": 4.66}, "fit": "1 cell of PtGe₂(010) on 1 of CuCrO₂(1-102), with [001] along [11-20], in 17.7 Å² and 44 atoms; the film is strained by +3.5% and +1.1% in the plane and −1.7% along its normal", "values": {"electron_barrier_eV": 1.58, "hole_barrier_eV": 1.68, "work_of_separation_J_per_m2": 1.44, "shortest_distance_across_A": 1.91, "interface_dipole_eV": 0.58}, "standard_errors": {}, "definitions": {"electron_barrier_eV": "The substrate's conduction edge less the Fermi level.", "hole_barrier_eV": "The Fermi level less the substrate's valence edge.", "work_of_separation_J_per_m2": "The energy to part the interface into two relaxed slabs, with the film still strained.", "shortest_distance_across_A": "The shortest distance between an atom of the substrate and one of the film.", "interface_dipole_eV": "How far joining raises the film's levels against the substrate's, from where a common vacuum level puts them."}, "search": ["the learned potential PET-MAD, with D3's dispersion, relaxed 32 placings, and has a work of separation of 1.19 J/m² for this one", "CuCrO₂ ends, before relaxing and in one cell of its face, in O, CuCr at 0.5 Å, O at 1.0 Å, O at 2.4 Å", "PtGe₂ ends, before relaxing and in one cell of its face, in Ge, Pt at 0.8 Å, Ge at 1.6 Å", "the potential has no spin, and was given Ga in place of Cr"], "other_endings": [], "bonding": "shortest distance across 1.91 Å (Ge–O, the film's atom first); contacts within 1.17 times their covalent radii and 0.7 Å of both atoms' shortest: Ge–O 5.6 per nm² at 1.91 Å, Pt–Cr 5.6 per nm² at 2.89 Å", "magnetism": ["bulk CuCrO₂ is antiferromagnetic, with 2.8 µB on Cr, which came lowest from 4 collinear starts in VASP's r²SCAN before it was relaxed, though another nearly ties with it; longer and non-collinear orders weren't tried, and the real crystal's may differ", "in our DFT code's spheres, which differ from VASP's, its magnetic atoms nearest the interface have 2.5 µB on Cr, against 2.4 µB on Cr at the bare face; inside the slab they have 2.4 µB on Cr", "CuCrO₂'s cells are counted as magnetic ones, and its slab's moments needn't cancel", "CuCrO₂'s edges leave out spin–orbit coupling", "with spins started as in the bulk, the joined cell has 0.3 µB, and its parts 0.0"], "moments_of_the_structures_atoms_bohr_magnetons": [-0.01, 0.01, -2.32, -0.01, 0.01, 2.39, -0.01, 0.0, -0.0, 0.02, -2.4, -0.0, 0.0, 2.4, -0.02, 0.0, -0.0, 0.02, -2.4, -0.0, 0.0, 2.4, -0.02, 0.0, -0.0, 0.02, -2.39, 0.0, 0.0, 2.52, -0.01, -0.01, -0.0, -0.0, 0.0, 0.0, 0.0, 0.0, 0.0, -0.01, 0.01, 0.0, 0.01, 0.0], "structure": {"cell_A": [[2.969, 0.0, 0.0], [0.0, 5.962, 0.0], [0.0, 0.0, 43.2]], "symbols": "O Cu Cr O O Cr Cu O O Cu Cr O O Cr Cu O O Cu Cr O O Cr Cu O O Cu Cr O O Cr Cu O Ge Pt Ge Ge Pt Ge Ge Pt Ge Ge Pt Ge", "substrate_atoms": 32, "positions_from_the_learned_potential_A": [[0.0, 3.9, 6.54], [0.0, 5.67, 7.11], [1.49, 2.9, 7.12], [2.97, 1.53, 7.5], [1.49, 3.15, 9.04], [2.97, 1.93, 9.48], [1.49, 4.93, 9.53], [1.48, 0.74, 10.02], [0.0, 2.41, 11.43], [0.0, 4.18, 11.94], [1.48, 1.2, 11.94], [0.0, 5.95, 12.46], [1.48, 1.72, 13.86], [0.0, 0.5, 14.37], [1.48, 3.48, 14.37], [1.48, 5.25, 14.89], [0.0, 1.02, 16.29], [0.0, 2.79, 16.8], [1.48, 5.77, 16.8], [0.0, 4.55, 17.32], [1.48, 0.32, 18.72], [0.0, 5.07, 19.24], [1.48, 2.09, 19.24], [1.48, 3.86, 19.76], [0.0, 5.55, 21.15], [0.0, 1.37, 21.7], [1.48, 4.31, 21.68], [2.97, 3.14, 22.25], [1.48, 4.85, 23.58], [2.97, 3.75, 24.24], [1.48, 0.7, 23.86], [1.48, 2.39, 24.55], [2.97, 5.34, 36.66], [1.48, 1.25, 35.99], [2.97, 3.19, 35.35], [1.48, 0.27, 33.72], [0.0, 4.27, 33.03], [1.49, 2.34, 32.26], [0.0, 5.32, 30.75], [1.49, 1.3, 29.96], [0.0, 3.28, 29.29], [1.49, 0.18, 27.69], [0.0, 4.25, 26.91], [1.49, 2.34, 26.47]], "relaxed_positions_A": [[0.0, 3.9, 6.54], [0.0, 5.67, 7.11], [1.49, 2.9, 7.12], [2.97, 1.53, 7.5], [1.49, 3.15, 9.04], [2.97, 1.93, 9.48], [1.49, 4.93, 9.53], [1.48, 0.74, 10.02], [0.0, 2.41, 11.43], [0.0, 4.18, 11.94], [1.48, 1.2, 11.94], [0.0, 5.95, 12.46], [1.48, 1.72, 13.86], [0.0, 0.5, 14.37], [1.48, 3.48, 14.37], [1.48, 5.25, 14.89], [0.0, 1.02, 16.29], [0.0, 2.79, 16.8], [1.48, 5.77, 16.8], [0.0, 4.55, 17.32], [1.48, 0.32, 18.72], [0.0, 5.07, 19.24], [1.48, 2.09, 19.24], [1.48, 3.86, 19.74], [0.0, 5.57, 21.16], [0.0, 1.38, 21.68], [1.48, 4.34, 21.66], [2.97, 3.15, 22.18], [1.48, 4.87, 23.57], [2.97, 3.72, 24.14], [1.48, 0.7, 23.9], [1.48, 2.43, 24.56], [2.97, 5.41, 36.69], [1.48, 1.32, 36.02], [2.97, 3.27, 35.38], [1.48, 0.34, 33.75], [0.0, 4.34, 33.06], [1.49, 2.41, 32.29], [0.0, 5.38, 30.77], [1.49, 1.36, 30.0], [0.0, 3.33, 29.32], [1.49, 0.27, 27.71], [0.0, 4.32, 26.96], [1.48, 2.43, 26.48]], "largest_force_eV_per_A": 0.062}, "run_times": ["structure search with the learned potential PET-MAD and D3 (44 atoms): 115 s on 16 vCPUs (AMD EPYC).", "r²SCAN+rVV10 potentials and edges of a bulk crystal in our DFT code (8 atoms): 12 s on 16 vCPUs (AMD EPYC).", "HSE06 band edges of a bulk crystal in our DFT code (8 atoms): 13 s on 16 vCPUs (AMD EPYC).", "r²SCAN+rVV10 relaxation of a slab in our DFT code, 3 runs (12 to 44 atoms): 30 to 266 s each on 16 vCPUs (AMD EPYC).", "r²SCAN+rVV10 single point of a slab in our DFT code, 3 runs (12 to 44 atoms): 10 to 367 s each on 16 vCPUs (AMD EPYC, Intel Xeon)."]}